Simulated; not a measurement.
{"series": "The slip by 1/6[1 1 -2] on (1 1 1), in the glide set in zinc-blende GaSb, by free carriers", "what_changes": "the free carriers", "about": "These values are gathered from the members' own records, and the series may have further members that aren't given here. A pair of members is compared in the methods that have both. The methods disagree on it if two put it in opposite orders, each by more than any stated margin, and it's otherwise too close to tell if one is within that margin. Signs are counted likewise. A percentage is null where the mean size is within the margin. Agreement between methods doesn't show that they're right.", "quantities": [{"quantity": "the highest energy on the straight path, in mJ/m²", "methods_and_checks": [{"for": ["10×10²⁰ free electrons per cm³", "2×10²⁰ free electrons per cm³", "2×10²⁰ free holes per cm³", "10×10²⁰ free holes per cm³"], "about": "r²SCAN relaxed a member in the DFT code, with plane waves and PAW, and any other functional is a single point on that structure, scaled to its own volume but for HSE06 and TASK. The carriers have a uniform background of opposite charge in place of dopants, in the neutral crystal's lattice. The smearing weakens their binding, and a deep level can draw only on the carriers of this short cell. The energy of slip hasn't been checked against measurements. The effect of strain or of carriers hasn't been checked against measurements."}, {"for": ["none"], "about": "r²SCAN relaxed a member in the DFT code, with plane waves and PAW, and any other functional is a single point on that structure, scaled to its own volume but for HSE06 and TASK. The energy of slip hasn't been checked against measurements."}], "members": [{"member": "10×10²⁰ free electrons per cm³", "note": "In HSE06 the DFT code warned of gap_may_close. That is a numerical caution on a cell with little or no gap, and not a finding.", "r2SCAN": 1109.0, "HSE06": 1121.0, "PBEsol": 1074.0, "LDA": 1127.0}, {"member": "2×10²⁰ free electrons per cm³", "note": "In HSE06 the DFT code warned of gap_may_close. That is a numerical caution on a cell with little or no gap, and not a finding.", "r2SCAN": 1126.0, "HSE06": 1149.0, "PBEsol": 1074.0, "LDA": 1128.0}, {"member": "none", "note": "In HSE06 the DFT code warned of gap_may_close. That is a numerical caution on a cell with little or no gap, and not a finding.", "r2SCAN": 1115.0, "HSE06": 1137.0, "PBEsol": 1056.0, "LDA": 1111.0}, {"member": "2×10²⁰ free holes per cm³", "note": "In HSE06 the DFT code warned of gap_may_close. That is a numerical caution on a cell with little or no gap, and not a finding.", "r2SCAN": 1064.0, "HSE06": 1077.0, "PBEsol": 1020.0, "LDA": 1075.0}, {"member": "10×10²⁰ free holes per cm³", "note": "In HSE06 the DFT code warned of gap_may_close. That is a numerical caution on a cell with little or no gap, and not a finding.", "r2SCAN": 882.0, "HSE06": 854.0, "PBEsol": 866.0, "LDA": 921.0}], "agreement": {"margin": 5.0, "all methods": {"on_each_member's_sign": {"agree": 5, "disagree": 0}, "on_each_pair's_order": {"agree": 8, "disagree": 1, "too_close_to_tell": 1}}, "HSE06 against r2SCAN": {"on_each_member's_sign": {"agree": 5, "disagree": 0}, "on_each_pair's_order": {"agree": 10, "disagree": 0}, "mean_difference": 8.4, "mean_absolute_difference_as_percent_of_the_mean_size": 1.9, "mean_absolute_difference_in_changes_between_members_as_percent_of_their_mean_size": 20.8}, "PBEsol against r2SCAN": {"on_each_member's_sign": {"agree": 5, "disagree": 0}, "on_each_pair's_order": {"agree": 8, "disagree": 1, "too_close_to_tell": 1}, "mean_difference": -41.2, "mean_absolute_difference_as_percent_of_the_mean_size": 3.9, "mean_absolute_difference_in_changes_between_members_as_percent_of_their_mean_size": 19.1}, "LDA against r2SCAN": {"on_each_member's_sign": {"agree": 5, "disagree": 0}, "on_each_pair's_order": {"agree": 8, "disagree": 1, "too_close_to_tell": 1}, "mean_difference": 13.2, "mean_absolute_difference_as_percent_of_the_mean_size": 1.4, "mean_absolute_difference_in_changes_between_members_as_percent_of_their_mean_size": 18.9}}}]}